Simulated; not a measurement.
{"material": "I4₁/amd Mg₂NF(001) on P4/nmm SrHCl(001)", "family": "junctions of semiconductors and insulators", "design": {"substrate": "SrHCl", "film": "Mg2NF", "fit": 1}, "method": "One abrupt interface between two stoichiometric slabs in vacuum, at 0 K, with the film strained to the substrate. Indices are on the axes of each space group's standard setting. Each crystal was relaxed beforehand in r²SCAN+rVV10 in VASP. The learned potential PET-MAD ranked its faces and endings, and with D3 chose the arrangement, and but for magnetic metals and some other magnets set the film's thinning and inner displacements and each slab's far face, which DFT holds as they are. r²SCAN+rVV10 in our DFT code (PAW, 480 eV, dipole correction) relaxed up to 6 Å on each side of the interface, and the same atoms of each slab alone, for up to three pairs of endings. The values are those of the pair with the highest work of separation less the cost of its two cuts, which is the potential's less what the bare slabs gain in DFT. Band edges are those of the unstrained bulk crystals in HSE06, plus any spin–orbit shift from r²SCAN in VASP, lined up by the atoms' potentials in each slab's middle, and followed to the interface along any field there.", "check_against_measurements": {"summary": "The valence offsets were compared with published measurements on 103 pairs, whatever face was measured, and the conduction offsets on 40, many of them derived from measured gaps. They were 0.91 and 0.93 eV off (root mean square). Half of the valence offsets were within 0.38 eV, but 19 missed by over 1 eV, and the worst by 3.9 eV. Sorted afterwards, those with a face that is said to be made neutral by a partly filled plane, or with a warning of a field, did no better than predicting no change, and those with a gap of over 6 eV were about 1.2 eV off. The work and the dipole are unchecked. About a fifth of the library was added after this comparison: most of its magnets, ordered alloys and semimetals, every crystal of over 24 atoms, and those with Pr, Nd or a noble gas.", "properties": {"valence offset": {"bar": "missed, with a mean error in a change of 0.92 eV, against a bar of 0.35 and 1.76 for predicting no change", "least_change_taken_as_resolved": "0.95 eV"}, "conduction offset": {"bar": "missed, with a mean error in a change of 0.70 eV, against a bar of 0.35 and 1.42 for predicting no change", "least_change_taken_as_resolved": "0.95 eV"}}}, "known_limit": "Our DFT code often warns that a k-mesh, which is shifted off Γ, lacks the crystal's symmetry. For 107 bulk crystals with that warning, the HSE06 gaps were within 0.1 eV of VASP's. Its effect on the slabs is untested.", "warnings": ["Nothing tests how far the two crystals would react in time, or whether this interface could be grown. Other faces, endings or oxygen contents can give very different values."], "substrate": {"formula": "SrHCl", "space_group": "P4/nmm", "lattice_lengths_A": [4.085, 4.085, 6.942], "face": "(001)", "cells_in_the_ending": 1, "outer_planes_before_relaxing": "Cl, Sr at 1.0 Å, H₂ at 2.4 Å", "on_the_relaxed_bare_face": "each element's outermost atom lies at a depth of 0.0 Å for Cl, 1.1 Å for Sr and 2.5 Å for H", "hse06_gap_eV": 5.04, "r2scan_rvv10_gap_without_spin_orbit_coupling_eV": 4.34, "spin_orbit_coupling_included": true, "bare_ionisation_energy_eV": 6.93, "bare_electron_affinity_eV": 1.89}, "film": {"formula": "Mg2NF", "space_group": "I4_1/amd", "lattice_lengths_A": [4.156, 4.156, 9.986], "face": "(001)", "cells_in_the_ending": 1, "outer_planes_before_relaxing": "Mg, NF at 0.4 Å, Mg at 0.7 Å, Mg at 2.5 Å", "on_the_relaxed_bare_face": "each element's outermost atom lies at a depth of 0.0 Å for Mg, 0.0 Å for F and 0.4 Å for N", "note": "The lattice lengths are the unstrained crystal's, and the bare levels the strained film's.", "hse06_gap_eV": 3.67, "r2scan_rvv10_gap_without_spin_orbit_coupling_eV": 2.93, "spin_orbit_coupling_included": false, "bare_ionisation_energy_eV": 4.65, "bare_electron_affinity_eV": 0.97}, "fit": "1 cell of Mg₂NF(001) on 1 of SrHCl(001), with [010] along [100], in 16.7 Å² and 50 atoms; the film is strained by −1.7% and −1.7% in the plane and +1.6% along its normal", "values": {"valence_offset_eV": 1.4, "conduction_offset_eV": 0.03, "work_of_separation_J_per_m2": 0.55, "shortest_distance_across_A": 2.84, "interface_dipole_eV": -0.88, "alignment": "between types I and II, as the two conduction edges are nearly level"}, "standard_errors": {}, "definitions": {"valence_offset_eV": "The film's valence edge less the substrate's.", "conduction_offset_eV": "The film's conduction edge less the substrate's.", "work_of_separation_J_per_m2": "The energy to part the interface into two relaxed slabs, with the film still strained.", "shortest_distance_across_A": "The shortest distance between an atom of the substrate and one of the film.", "interface_dipole_eV": "How far joining raises the film's levels against the substrate's, from where a common vacuum level puts them."}, "search": ["the learned potential PET-MAD, with D3's dispersion, relaxed 32 placings, and has a work of separation of 0.63 J/m² for this one", "SrHCl ends, before relaxing and in one cell of its face, in Cl, Sr at 1.0 Å, H₂ at 2.4 Å", "Mg₂NF ends, before relaxing and in one cell of its face, in Mg, NF at 0.4 Å, Mg at 0.7 Å, Mg at 2.5 Å"], "other_endings": [], "bonding": "shortest distance across 2.84 Å (F–Cl, the film's atom first); contacts within 1.17 times their covalent radii and 0.7 Å of both atoms' shortest: none", "structure": {"cell_A": [[4.085, 0.0, 0.0], [0.0, 4.085, 0.0], [0.0, 0.0, 53.76]], "symbols": "Cl Sr H H Sr Cl Cl Sr H H Sr Cl Cl Sr H H Sr Cl Mg N F Mg Mg N F Mg Mg N F Mg Mg N F Mg Mg N F Mg Mg N F Mg Mg N F Mg Mg N F Mg", "substrate_atoms": 18, "positions_from_the_learned_potential_A": [[2.04, 0.0, 7.34], [0.0, 2.05, 8.45], [0.0, 0.0, 9.86], [2.04, 2.04, 9.86], [2.04, 0.0, 11.25], [0.0, 2.04, 12.3], [2.04, 0.0, 14.36], [0.0, 2.04, 15.39], [0.0, 0.0, 16.8], [2.04, 2.04, 16.8], [2.04, 0.0, 18.21], [0.0, 2.04, 19.25], [2.04, 0.0, 21.3], [0.0, 2.04, 22.36], [0.0, 4.08, 23.74], [2.04, 2.04, 23.73], [2.04, 4.08, 25.15], [0.0, 2.04, 25.98], [2.05, 4.07, 46.41], [0.0, 4.07, 45.99], [2.04, 2.02, 46.42], [0.0, 2.02, 45.73], [0.0, 4.07, 43.89], [0.01, 2.02, 43.49], [2.05, 4.07, 43.41], [2.05, 2.03, 43.07], [0.01, 2.03, 41.34], [2.05, 2.03, 40.95], [0.01, 4.07, 40.95], [2.05, 4.07, 40.56], [2.05, 2.03, 38.8], [2.05, 4.07, 38.41], [0.01, 2.03, 38.41], [0.01, 4.07, 38.02], [2.05, 4.07, 36.27], [0.01, 4.07, 35.88], [2.05, 2.03, 35.88], [0.01, 2.03, 35.49], [0.01, 4.07, 33.73], [0.01, 2.03, 33.34], [2.05, 4.07, 33.34], [2.05, 2.03, 32.95], [0.01, 2.03, 31.17], [2.05, 2.03, 30.84], [0.0, 4.07, 30.72], [2.05, 4.07, 30.48], [2.05, 2.03, 28.69], [2.05, 4.07, 28.21], [0.0, 2.03, 28.81], [0.01, 4.07, 28.13]], "relaxed_positions_A": [[2.04, 0.0, 7.34], [0.0, 2.05, 8.45], [0.0, 0.0, 9.86], [2.04, 2.04, 9.86], [2.04, 0.0, 11.25], [0.0, 2.04, 12.3], [2.04, 0.0, 14.36], [0.0, 2.04, 15.39], [0.0, 0.0, 16.8], [2.04, 2.04, 16.8], [2.04, 0.0, 18.21], [0.0, 2.04, 19.25], [2.04, 0.0, 21.3], [0.0, 2.04, 22.32], [0.0, 4.08, 23.72], [2.04, 2.04, 23.71], [2.04, 4.08, 25.11], [0.0, 2.04, 26.01], [2.04, 4.07, 46.5], [0.0, 4.07, 46.09], [2.04, 2.03, 46.52], [0.0, 2.03, 45.83], [0.0, 4.07, 43.99], [0.0, 2.03, 43.59], [2.04, 4.07, 43.5], [2.05, 2.03, 43.17], [0.0, 2.03, 41.44], [2.05, 2.03, 41.05], [0.0, 4.07, 41.05], [2.05, 4.07, 40.65], [2.05, 2.03, 38.9], [2.05, 4.07, 38.51], [0.0, 2.03, 38.51], [0.0, 4.07, 38.12], [2.05, 4.07, 36.36], [0.0, 4.07, 35.97], [2.05, 2.03, 35.97], [0.0, 2.03, 35.58], [0.0, 4.07, 33.83], [0.0, 2.03, 33.44], [2.05, 4.07, 33.43], [2.05, 2.03, 33.04], [0.0, 2.03, 31.24], [2.05, 2.03, 30.93], [0.0, 4.07, 30.73], [2.05, 4.07, 30.54], [2.05, 2.03, 28.74], [2.05, 4.07, 28.3], [0.0, 2.03, 28.85], [0.0, 4.07, 28.21]], "largest_force_eV_per_A": 0.015}, "run_times": ["structure search with the learned potential PET-MAD and D3 (50 atoms): 82 s on 16 vCPUs (AMD EPYC).", "r²SCAN+rVV10 potentials and edges of a bulk crystal in our DFT code, 2 runs (6 to 8 atoms): 4 to 6 s each on 16 vCPUs (AMD EPYC).", "HSE06 band edges of a bulk crystal in our DFT code, 2 runs (6 to 8 atoms): 4 to 14 s each on 16 vCPUs (AMD EPYC, Intel Xeon).", "r²SCAN+rVV10 relaxation of a slab in our DFT code, 3 runs (18 to 50 atoms): 16 to 181 s each on 16 vCPUs (AMD EPYC, Intel Xeon).", "r²SCAN+rVV10 single point of a slab in our DFT code, 3 runs (18 to 50 atoms): 10 to 63 s each on 16 vCPUs (Intel Xeon)."]}